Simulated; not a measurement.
{"series": "added S (1 for each (1×1) cell), on bare (100) faces of the class: metallic nitride", "what_changes": "the material, and with it the slab's cell and thickness", "about": "These values are gathered from the members' own records, and the series may have further members that aren't given here. A pair of members is compared in the methods that have both. The methods disagree on it if two put it in opposite orders, each by more than any stated margin, and it's otherwise too close to tell if one is within that margin. Signs are counted likewise. A percentage is null where the mean size is within the margin. Agreement between methods doesn't show that they're right.", "quantities": [{"quantity": "the mean energy of 1/2 S₂(g) → S(surface), in eV", "methods_and_checks": ["r²SCAN+rVV10, on the lowest structures that a search on learned potentials and DFT's relaxations found. A mean or a change counts from the starting surface. RPBE and rev-vdW-DF2 are single points on the r²SCAN+rVV10 structures and lattice, and of those only rev-vdW-DF2 has dispersion. The cell keeps the untreated lattice, so a modified layer can be strained. Energies have no zero-point, thermal or spin–orbit terms, and none is a barrier. These values haven't been checked against measurements."], "members": [{"member": "bare HfN(100), at 9.8 per nm²", "note": "Back bonds broken in the cell: 16. Added atoms that lie beneath a neighbour: 0. Atoms other than H, N, O, S and halogens that lie over 1.2 Å from the starting places that they best match: 4 Hf (up to 2.0 Å). New bonds among the surface's own atoms: 4 Hf–N. Its own record lists a doubt.", "r²SCAN+rVV10": -2.83, "RPBE": -2.16, "rev-vdW-DF2": -2.47}, {"member": "bare NbN(100), at 10.3 per nm²", "note": "Back bonds broken in the cell: 12. Added atoms that lie beneath a neighbour: 0. Atoms other than H, N, O, S and halogens that lie over 1.2 Å from the starting places that they best match: 4 Nb (up to 1.9 Å). New bonds among the surface's own atoms: 4 Nb–N. Its own record lists a doubt.", "r²SCAN+rVV10": -2.29, "RPBE": -1.57, "rev-vdW-DF2": -2.08}, {"member": "bare TiN(100), at 11.2 per nm²", "note": "Back bonds broken in the cell: 16. Added atoms that lie beneath a neighbour: 0. Atoms other than H, N, O, S and halogens that lie over 1.2 Å from the starting places that they best match: 4 Ti (up to 1.9 Å). New bonds among the surface's own atoms: 4 Ti–N.", "r²SCAN+rVV10": -1.25, "RPBE": -0.67, "rev-vdW-DF2": -1.07}, {"member": "bare ZrN(100), at 9.5 per nm²", "note": "Back bonds broken in the cell: 16. Added atoms that lie beneath a neighbour: 0. Atoms other than H, N, O, S and halogens that lie over 1.2 Å from the starting places that they best match: 4 Zr (up to 2.2 Å). Its own record lists a doubt.", "r²SCAN+rVV10": -2.42, "RPBE": -1.72, "rev-vdW-DF2": -2.06}], "agreement": {"margin": 0.03, "all methods": {"on_each_member's_sign": {"agree": 4, "disagree": 0}, "on_each_pair's_order": {"agree": 5, "disagree": 0, "too_close_to_tell": 1}}, "RPBE against r²SCAN+rVV10": {"on_each_member's_sign": {"agree": 4, "disagree": 0}, "on_each_pair's_order": {"agree": 6, "disagree": 0}, "mean_difference": 0.667, "mean_absolute_difference_as_percent_of_the_mean_size": 30.4, "mean_absolute_difference_in_changes_between_members_as_percent_of_their_mean_size": 9.2}, "rev-vdW-DF2 against r²SCAN+rVV10": {"on_each_member's_sign": {"agree": 4, "disagree": 0}, "on_each_pair's_order": {"agree": 5, "disagree": 0, "too_close_to_tell": 1}, "mean_difference": 0.277, "mean_absolute_difference_as_percent_of_the_mean_size": 12.6, "mean_absolute_difference_in_changes_between_members_as_percent_of_their_mean_size": 14.2}}}, {"quantity": "the change of the work function, in eV", "methods_and_checks": ["r²SCAN+rVV10, on the lowest structures that a search on learned potentials and DFT's relaxations found. A mean or a change counts from the starting surface. RPBE and rev-vdW-DF2 are single points on the r²SCAN+rVV10 structures and lattice, and of those only rev-vdW-DF2 has dispersion. The cell keeps the untreated lattice, so a modified layer can be strained. Energies have no zero-point, thermal or spin–orbit terms, and none is a barrier. These values haven't been checked against measurements. A rebuilt layer's shift of levels depends on the structure that its search ended in, which all the methods share. In 76 such layers a second search moved it by a mean 22% (0.24 eV) in r²SCAN+rVV10, and by up to 2 eV, with a change of sign. It moved 78 plain overlayers' shifts by a mean 4%, and seven of those by 0.05 to 0.5 eV."], "members": [{"member": "bare HfN(100), at 9.8 per nm²", "note": "Its own record lists a doubt.", "r²SCAN+rVV10": 3.56, "RPBE": 3.55, "rev-vdW-DF2": 3.23}, {"member": "bare NbN(100), at 10.3 per nm²", "note": "Its own record lists a doubt.", "r²SCAN+rVV10": 2.44, "RPBE": 2.36, "rev-vdW-DF2": 2.1}, {"member": "bare TiN(100), at 11.2 per nm²", "r²SCAN+rVV10": 3.39, "RPBE": 3.27, "rev-vdW-DF2": 3.01}, {"member": "bare ZrN(100), at 9.5 per nm²", "note": "Its own record lists a doubt.", "r²SCAN+rVV10": 4.04, "RPBE": 3.92, "rev-vdW-DF2": 3.63}], "agreement": {"margin": 0.03, "all methods": {"on_each_member's_sign": {"agree": 4, "disagree": 0}, "on_each_pair's_order": {"agree": 6, "disagree": 0}}, "RPBE against r²SCAN+rVV10": {"on_each_member's_sign": {"agree": 4, "disagree": 0}, "on_each_pair's_order": {"agree": 6, "disagree": 0}, "mean_difference": -0.0825, "mean_absolute_difference_as_percent_of_the_mean_size": 2.5, "mean_absolute_difference_in_changes_between_members_as_percent_of_their_mean_size": 7.4}, "rev-vdW-DF2 against r²SCAN+rVV10": {"on_each_member's_sign": {"agree": 4, "disagree": 0}, "on_each_pair's_order": {"agree": 6, "disagree": 0}, "mean_difference": -0.365, "mean_absolute_difference_as_percent_of_the_mean_size": 10.9, "mean_absolute_difference_in_changes_between_members_as_percent_of_their_mean_size": 5.6}}}]}